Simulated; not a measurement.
{"series": "Adsorption of compounds of Al on Si(100)-(2×1), with one H on each dimer atom", "what_changes": "the ligands", "about": "These values are gathered from the members' own records, and the series may have further members that aren't given here. A pair of members is compared in the methods that have both. The methods disagree on it if two put it in opposite orders, each by more than any stated margin, and it's otherwise too close to tell if one is within that margin. Signs are counted likewise. A percentage is null where the mean size is within the margin. Agreement between methods doesn't show that they're right.", "quantities": [{"quantity": "adsorption energy, in eV", "methods_and_checks": ["Plane-wave PAW DFT, with one adsorbate in a periodic slab's cell. A learned potential proposed the poses, r²SCAN+rVV10 relaxed the best, and the other functionals took its lowest structure, which they relaxed again on metals and left as it was elsewhere, so another form may be lower in them. Each value is for the lowest structure found in which the adsorbate stays whole, counted from the clean slab and the free adsorbate, and is negative for binding. A member that reacted in every start, or in effect in its lowest structure, is missing. Reactions weren't searched for and no barrier was calculated, so a member with no remark on a lower product may be only metastable too. Members can also differ in their cell, as each one's coverage shows, and unlike surfaces in their slab's thickness and in how fully they're ended."], "members": [{"member": "AlCl3", "note": "0.8 per nm²; Al bonded to the surface's H at 1.80 Å; counted from the monomer, though its vapour can be largely dimers; its class is unchecked against measurements", "r²SCAN+rVV10": -0.74, "rev-vdW-DF2": -0.69, "RPBE-D3": -0.66, "HSE06-D3": -0.93, "ωB97M-V": -0.81}, {"member": "AlMeCl2", "note": "0.8 per nm²; Al partly bonded to the surface's H at 1.84 Å; counted from the monomer, though its vapour can be largely dimers; its class is unchecked against measurements", "r²SCAN+rVV10": -0.67, "rev-vdW-DF2": -0.63, "RPBE-D3": -0.58, "HSE06-D3": -0.84, "ωB97M-V": -0.74}, {"member": "AlHMe2", "note": "0.8 per nm²; Al partly bonded to the surface's H at 2.18 Å; counted from the monomer, though its vapour can be largely dimers; the search also met a lower product of a reaction, at -0.83 eV in r²SCAN+rVV10; its class is unchecked against measurements", "r²SCAN+rVV10": -0.69, "rev-vdW-DF2": -0.65, "RPBE-D3": -0.57, "HSE06-D3": -0.91, "ωB97M-V": -0.8}, {"member": "AlMe2Cl", "note": "0.8 per nm²; Al partly bonded to the surface's H at 1.91 Å; counted from the monomer, though its vapour can be largely dimers; its class is unchecked against measurements", "r²SCAN+rVV10": -0.59, "rev-vdW-DF2": -0.55, "RPBE-D3": -0.5, "HSE06-D3": -0.74, "ωB97M-V": -0.66}, {"member": "AlMe3", "note": "0.8 per nm²; Al partly bonded to the surface's H at 2.00 Å; counted from the monomer, though its vapour can be largely dimers; its class is unchecked against measurements", "r²SCAN+rVV10": -0.51, "rev-vdW-DF2": -0.49, "RPBE-D3": -0.44, "HSE06-D3": -0.64, "ωB97M-V": -0.58}, {"member": "AlMe2(OiPr)", "note": "0.8 per nm²; Al partly bonded to the surface's H at 2.07 Å; counted from the monomer, though its vapour can be largely dimers; the search also met a lower product of a reaction, at -1.02 eV in r²SCAN+rVV10; its class is unchecked against measurements", "r²SCAN+rVV10": -0.56, "rev-vdW-DF2": -0.53, "RPBE-D3": -0.49, "HSE06-D3": -0.69, "ωB97M-V": -0.65}, {"member": "AlEt3", "note": "0.8 per nm²; Al partly bonded to the surface's H at 1.97 Å; counted from the monomer, though its vapour can be largely dimers; its class is unchecked against measurements", "r²SCAN+rVV10": -0.68, "rev-vdW-DF2": -0.67, "RPBE-D3": -0.62, "HSE06-D3": -0.84, "ωB97M-V": -0.78}, {"member": "Al(NMe2)3", "note": "0.8 per nm²; no bond to the surface; counted from the monomer, though its vapour can be largely dimers; the search also met a lower product of a reaction, at -1.45 eV in r²SCAN+rVV10; its class is unchecked against measurements", "r²SCAN+rVV10": -0.63, "rev-vdW-DF2": -0.62, "RPBE-D3": -0.58, "HSE06-D3": -0.75, "ωB97M-V": -0.74}], "agreement": {"margin": 0.05, "all methods": {"on_each_member's_sign": {"agree": 8, "disagree": 0}, "on_each_pair's_order": {"agree": 17, "disagree": 0, "too_close_to_tell": 11}}, "rev-vdW-DF2 against r²SCAN+rVV10": {"on_each_member's_sign": {"agree": 8, "disagree": 0}, "on_each_pair's_order": {"agree": 17, "disagree": 0, "too_close_to_tell": 11}, "mean_difference": 0.03, "mean_absolute_difference_as_percent_of_the_mean_size": 4.7, "mean_absolute_difference_in_changes_between_members_as_percent_of_their_mean_size": 19.5}, "RPBE-D3 against r²SCAN+rVV10": {"on_each_member's_sign": {"agree": 8, "disagree": 0}, "on_each_pair's_order": {"agree": 17, "disagree": 0, "too_close_to_tell": 11}, "mean_difference": 0.0788, "mean_absolute_difference_as_percent_of_the_mean_size": 12.4, "mean_absolute_difference_in_changes_between_members_as_percent_of_their_mean_size": 27.6}, "HSE06-D3 against r²SCAN+rVV10": {"on_each_member's_sign": {"agree": 8, "disagree": 0}, "on_each_pair's_order": {"agree": 19, "disagree": 0, "too_close_to_tell": 9}, "mean_difference": -0.159, "mean_absolute_difference_as_percent_of_the_mean_size": 25.0, "mean_absolute_difference_in_changes_between_members_as_percent_of_their_mean_size": 44.0}, "ωB97M-V against r²SCAN+rVV10": {"on_each_member's_sign": {"agree": 8, "disagree": 0}, "on_each_pair's_order": {"agree": 18, "disagree": 0, "too_close_to_tell": 10}, "mean_difference": -0.0863, "mean_absolute_difference_as_percent_of_the_mean_size": 13.6, "mean_absolute_difference_in_changes_between_members_as_percent_of_their_mean_size": 23.0}}}]}